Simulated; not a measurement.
{"capacitor": "A film of polar (Pca2₁) Hf₀.₅Zr₀.₅O₂ (001), 8 cation planes thick, at the polar bulk's lattice, between Pd(110) electrodes, polarised upwards, with one O moved from the film's outermost layer into the electrode at the bottom face", "model": "It's a periodic stack at 0 K, which starts as one domain with abrupt, coherent interfaces, though the search may move their outermost anions. One slab of the electrode joins the film's top to the next image's bottom, which shorts the capacitor. The cell's area is 79.2 Å², each plane has 6 of the film's cations, and the electrodes are strained onto it. The alloy is one ordered arrangement, with the same composition in every layer, so its gap can differ from a random alloy's. Unless a change is named, the film starts stoichiometric, with each face ending in half of a plane of O, one for each outermost cation. Polarisation is counted from the cubic fluorite's, with every O kept between its two planes of cations.", "method": "Plane-wave PAW DFT in VASP 6.6.1 at 520 eV, with 2 irreducible k-points, Gaussian smearing of 0.15 eV and no spin. For each face the learned potential PET-MAD proposed structures, from a basin-hopping search of the registry and the outermost atoms' places, at one orientation of the electrode. Where it found several low ones, they were ranked by three DFT steps each, in a film of 6 cation planes whose middle was held as in the bulk. The whole stack's atoms and its third cell vector were then relaxed in r²SCAN+rVV10, with PET-MAD proposing the steps. Every other method is a single point on that structure. In that relaxed stack PET-MAD tried 18 anions to take and 24 places for the atom. After three DFT steps its best starts had 0.01 eV and 0.00 eV over the one that was relaxed in r²SCAN+rVV10, as a neutral cell. The defect repeats every 79 Å² (1.3×10¹⁴ cm⁻²), with its nearest image 5.2 Å away. A defect can trade electrons with the electrodes, and a charged one is then a sheet of charge, which can cost more than a dilute one would. No atom enters or leaves the cell. Where atoms took each other's sites, the defect is given where it ended. The emptied site is carried with the cation planes beside it. The bands' shifts are those of the electrostatic potential at the cations. A barrier is the distance from the Fermi level to the film's band edge, extrapolated to its outermost cations along the straight line of the electrostatic potential at its middle's atoms, whose slope is the field. In a polar (001) fluorite that line is fitted with a tail from each face, which falls to 31% a plane, so its field is the one that the middle would have without the faces' distortions. r²SCAN+rVV10's edges are those of a crystal that repeats the film's middle, on a Γ-centred mesh and without spin–orbit coupling. A layer's offset is null where it lacks a fifth or more of the bulk's anions. The outermost layer has the O on both sides of the outermost cations.", "known_errors": "Against measurements of which electrode takes more oxygen from Hf₀.₅Zr₀.₅O₂, three of four pairs are in the right order, which just misses our mark. TiN rightly comes before RuO₂, Mo and Pt, but W wrongly comes after Pt, by 0.3 eV (9%). Faces of nearly the same energy can have very different barriers, and the search can miss a lower one. Between HfO₂, Hf₀.₅Zr₀.₅O₂ and ZrO₂ on one electrode, beyond the usual shift between those films, 30% of the barriers differed by over 0.25 eV (14% of their mean), and the worst by 2.5 eV, which can reverse the change on switching. So such a difference may come from the face that was found, and not from the film or electrode.", "numerical_checks": "The relaxation took 9 DFT points, and left a largest force of 0.027 eV/Å. A single point with spin, repeated with a tighter tolerance as it hadn't settled, ended with moments of up to 0.22 µB, on Pd, and an energy 0.025 eV a cell lower.", "doubts": ["Some of these results are doubtful; see the notes after them."], "the_film's_bulk": {"lattice": "stress-free", "atoms_in_its_cell": 12, "that_cell's_r²SCAN+rVV10_edges_A": [5.245, 5.035, 5.057], "angles_deg": [90.0, 90.0, 90.0], "gaps_eV": {"r²SCAN+rVV10": 4.59, "PBEsol": 4.03, "LDA": 3.97, "RPBE": 4.14, "TASK": 5.33, "HSE06": 5.75}, "the_polar_phase's_r²SCAN+rVV10_polarisation_across_the_film_uC_per_cm2": 54.7, "its_PBEsol_optical_permittivity": 5.22}, "the_electrodes": {"crystal": "fcc Pd", "face": "Pd(110)", "r²SCAN+rVV10_bulk_a_b_c_A": [3.899, 3.899, 3.899], "principal_strains_to_fit_the_film_percent": [-3.1, -4.9], "atomic_planes": 7, "atoms_in_its_first_plane": {"Pd": 8}}, "energy_to_make_it_eV": {"r²SCAN+rVV10": 2.47, "PBEsol": 2.51, "LDA": 2.62, "RPBE": 2.15, "the_methods_agree_in_sign": "yes", "PBEsol_on_a_finer_k-mesh": 2.52, "r²SCAN+rVV10_with_spin": 2.53}, "without_the_defect": {"outcome": "It stays polar, with 108% of the bulk's polarisation across its middle.", "r²SCAN+rVV10_barriers_at_the_bottom_and_top_eV": {"for_electrons": [2.54, 3.02], "for_holes": [2.06, 1.59]}, "r²SCAN+rVV10_upward_field_MV_per_cm": 2.7}, "r²SCAN+rVV10_surroundings": {"the_emptied_site": {"height_above_the_bottom_cation_plane_A": -1.32, "its_nearest_atoms_before_A": "Pd 2.12; Zr 2.14; Hf 2.15; Pd 2.15; O 2.57; O 2.62; O 2.63; O 2.88", "and_after_A": "Pd 1.62; Pd 2.09; Zr 2.24; Hf 2.35; O 2.44; O 2.49; O 2.56; O 2.70"}, "the_moved_or_added_atom": {"height_above_the_bottom_cation_plane_A": -3.95, "its_nearest_atoms_A": "Pd 1.94; Pd 2.07; Pd 2.09; Pd 2.20; Pd 2.61; Pd 2.67", "Bader_charge_e": -0.8, "depth_past_the_electrode's_first_plane_of_metal_A": 1.05}, "electrons_that_the_electrode's_own_atoms_gain_at_the_bottom_and_top_by_Bader": [-0.21, 0.13], "cation_planes_from_the_bottom": {"height_A": [0.0, 2.55, 5.08, 7.6, 10.12, 12.63, 15.12, 17.49], "cations'_offset_above_their_layer's_anions_A": [null, 0.37, 0.34, 0.34, 0.35, 0.35, 0.38, null], "that_offset_in_the_bulk_A": [0.29, 0.29, 0.29, 0.29, 0.29, 0.29, 0.29, 0.29], "states_at_the_Fermi_level_per_eV_and_cation": [0.03, 0.0019, 0.00011, 9.2e-06, 2.6e-05, 0.00038, 0.0035, 0.042], "cations'_mean_Bader_charge_e": [2.57, 2.66, 2.67, 2.67, 2.67, 2.67, 2.67, 2.48], "that_offset_without_the_defect_A": [null, 0.31, 0.31, 0.31, 0.32, 0.32, 0.35, null], "the_defect's_shift_of_the_bands_against_the_Fermi_level_eV": [-0.3, -0.45, -0.4, -0.29, -0.2, -0.12, -0.07, -0.02]}}, "r²SCAN+rVV10_structure": {"formula": "O96Hf24Zr24Pd56", "cell_A": [[5.245, 0.0, 0.0], [0.005, 15.105, 0.0], [-1.518, -4.29, 31.687]], "only_these_atoms_are_printed": "those within 4.5 Å of the defect", "the_emptied_site_x_y_z_A": [3.8, 3.8, -1.32], "atoms_x_y_z_A": "Pd 4.95 3.47 -7.73; Pd 4.98 7.61 -7.31; Pd 1.07 5.42 -6.23; Pd 3.67 5.42 -6.22; Pd 4.98 3.34 -4.97; Pd 2.36 3.30 -4.96; Pd 5.01 7.28 -4.61; Pd 2.40 7.27 -4.56; Pd 2.37 0.70 -4.09; Pd 4.97 0.70 -4.09; O 5.06 5.29 -3.95; Pd 3.74 9.36 -3.26; Pd 1.12 9.33 -3.25; Pd 1.68 5.27 -3.03; Pd 0.99 2.42 -2.57; Pd 3.63 2.75 -2.54; Pd 4.11 5.63 -2.29; O 1.25 3.96 -1.19; O 3.57 6.07 -0.32; Zr 2.57 7.91 -0.21; Zr 2.47 2.56 -0.02; Hf 5.15 14.84 0.04; Hf 0.06 4.98 0.05; O 0.76 1.58 0.62; O 3.42 0.91 0.67; O 0.97 6.60 0.71; O 4.06 3.67 1.10; O 1.49 3.93 1.31; Hf 0.21 2.55 2.47; Zr 2.81 4.85 2.63"}, "notes_on_the_results": {"doubts": ["In the capacitor that it's compared with, the bottom electrode's planes 1, 2, 3 and 4, counted from the film, rearranged, with atoms up to 0.5 Å (rms) from its crystal's sites.", "In the capacitor that it's compared with, the top electrode's planes 1, 2, 3 and 4, counted from the film, rearranged, with atoms up to 0.5 Å (rms) from its crystal's sites.", "Atoms near the defect ended up to 1.3 Å from their sites, so the energy includes their moving, and it may be spread over several sites.", "At one face or both, the electrode's atoms moved by a median of up to 0.5 Å against the film, so the energy includes its sliding or rearranging."]}, "run_times": ["r²SCAN+rVV10 relaxation of the film's bulk crystal in VASP (12 atoms): 974 s on 32 vCPUs (AMD EPYC).", "r²SCAN+rVV10, PBEsol, LDA, RPBE, TASK band edges of the film's bulk crystal in VASP (12 atoms): 110 s on 32 vCPUs (AMD EPYC).", "HSE06 band edges of the film's bulk crystal in VASP (12 atoms): 2,856 s on 32 vCPUs (AMD EPYC).", "r²SCAN+rVV10 Berry phases and PBEsol optical permittivity of the film's bulk crystal in VASP (12 atoms): 1,084 s on 32 vCPUs (AMD EPYC).", "r²SCAN+rVV10 relaxation of an electrode's bulk crystal in VASP (4 atoms): 240 s on 16 vCPUs (AMD EPYC).", "search for an interface's structure with the learned potential PET-MAD, 2 runs (128 atoms): 797 to 863 s each on 32 vCPUs (AMD EPYC, Intel Xeon).", "first relaxation of a capacitor with the learned potential PET-MAD, 8 runs (164 to 200 atoms): 34 to 61 s each on 8 vCPUs (AMD EPYC, Intel Xeon).", "r²SCAN+rVV10 relaxation of a capacitor in VASP, with steps from PET-MAD, 11 runs (164 to 200 atoms): 2,145 to 6,129 s each on 32 vCPUs (AMD EPYC, Intel Xeon).", "search for a defect's site with the learned potential PET-MAD (200 atoms): 291 s on 32 vCPUs (Intel Xeon).", "r²SCAN+rVV10 single point of a capacitor in VASP, with Bader charges by critic2, 2 runs (200 atoms): 2,189 to 2,290 s each on 32 vCPUs (AMD EPYC).", "PBEsol, LDA, RPBE single points of a capacitor in VASP, 2 runs (200 atoms): 1,443 to 1,715 s each on 32 vCPUs (AMD EPYC, Intel Xeon).", "PBEsol single point of a capacitor in VASP, 2 runs (200 atoms): 1,781 to 2,052 s each on 32 vCPUs (AMD EPYC, Intel Xeon).", "r²SCAN+rVV10 single point of a capacitor with spin in VASP, 2 runs (200 atoms): 3,499 to 3,640 s each on 32 vCPUs (AMD EPYC, Intel Xeon).", "tighter r²SCAN+rVV10 single point of a capacitor with spin in VASP (200 atoms): 4,762 s on 32 vCPUs (AMD EPYC).", "TASK single point of a capacitor in VASP (200 atoms): 1,651 s on 32 vCPUs (Intel Xeon).", "r²SCAN+rVV10 band edges and Berry phase of a crystal that repeats the film's middle in VASP (12 atoms): 117 s on 32 vCPUs (Intel Xeon)."]}